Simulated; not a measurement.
{"material": "P6₃/mmc NiAs(10-10) on P-3m1 GeSb₄Te₇(0001)", "family": "metals on semiconductors and insulators", "design": {"substrate": "GeSb4Te7", "film": "NiAs", "fit": 1}, "method": "Our DFT code. r²SCAN+rVV10 with PAW at 480 eV and a dipole correction, on two stoichiometric slabs that meet at one interface, in vacuum. A metal's slab is about 12 Å thick, and another's about 18 to 22 Å, or less in the densest crystals. The learned potential PET-MAD, with D3, thins the strained film, relaxes each slab's far face, and searches the placings of a few stored endings. It moves a magnetic metal, and some other magnets, only as a whole, and those thin as a usual metal does. For up to three pairs of endings, DFT then relaxes up to 6 Å on each side of the interface, with the rest of the film rigid, and the same atoms of each slab alone. The values are those of the pair with the highest work of separation less the cost of its two cuts, which is the potential's less what the bare slabs gain in DFT. Band edges are the unstrained bulk crystals' in HSE06, plus spin–orbit shifts from r²SCAN in VASP where an element is as heavy as Cu (in a magnet, only with Se, Br, Te or I). They are lined up by the atoms' potentials in each slab's middle, and followed to the interface along any field there. Where a metal's carriers enter r²SCAN's own bands, they are read just behind the relaxed atoms. The crystals were relaxed once beforehand in VASP's r²SCAN+rVV10, and PET-MAD ranked their faces.", "check_against_measurements": {"summary": "The barriers were compared with published measurements on 249 pairs, whatever face was measured and with a pair's two barriers related by its measured gap, and were 0.45 eV off for electrons and 0.53 for holes (root mean square), with the largest misses on wide gaps. Their differences between two substrates under one metal beat predicting none, though for electrons only narrowly without the gaps of over 5 eV, but those between two metals on one substrate didn't: they were 0.44 eV off against 0.38, though 70% of those measured at 0.2 eV or more had the right sign. The works were compared with those of 62 pairs, mostly from liquid drops on ceramics or glass and then raised by 28% (the median by which the solid metals' calculated surface energies exceed their liquids' measured surface tensions), and were 0.76 J/m² too high on average, most of all on nitrides, SiC and diamond, and their differences were worse than predicting none (1.04 against 0.54 J/m²). The dipole is unchecked. Where two metals' barriers were calculated to differ by 0.65 eV or more, the measured difference was typically a third of that, so a ranking of metals is the calculation's, and may not hold in real contacts. The 25 electron barriers that were calculated at 0.6 eV or less, with 1.5 eV or more for holes, were 0.5 eV too low on average. About a fifth of the library was added after this comparison: most of its magnets, ordered alloys and semimetals, every crystal of over 24 atoms, and those with Pr, Nd or a noble gas. Eleven electron barriers with those metals, seven of them Cr's, were then 0.77 eV off, or 0.43 without Cr on BN, which was 2.2 eV too low. Three more were stopped unfinished.", "properties": {"electron barrier": {"bar": "missed, with an error in a change of substrate of 0.63 eV, against a bar of 0.40 and 1.31 for predicting no change", "least_change_taken_as_resolved": "0.65 eV"}, "hole barrier": {"bar": "missed, with an error in a change of substrate of 0.80 eV, against a bar of 0.40 and 1.71 for predicting no change", "least_change_taken_as_resolved": "0.8 eV"}}, "failed": {"a barrier's change between two metals on one substrate": "an error of 0.44 eV, against a bar of 0.40 and 0.38 for predicting no change", "work of separation": "an error in a change of 1.04 J/m², against a bar of 0.45 and 0.54 for predicting no change"}}, "known_limit": "Against measurements of liquid metals on crystals with a gap, this method's works of separation did worse than predicting no change. They are those of ideal, clean faces, and can be many times the measured ones, above all on diamond, SiC and nitrides.", "no_result": "The band edges of bulk GeSb₄Te₇ couldn't be calculated, so no DFT was run on the interface. The electrons did not reach self-consistency.", "run_times": ["structure search with the learned potential PET-MAD and D3 (180 atoms): 321 s on 16 vCPUs (AMD EPYC).", "r²SCAN+rVV10 potentials and edges of a bulk crystal in our DFT code (12 atoms): 17 s on 16 vCPUs (AMD EPYC).", "HSE06 band edges of a bulk crystal in our DFT code (12 atoms): 36 s on 16 vCPUs (AMD EPYC).", "a step, with no result: 393 s on 16 vCPUs (AMD EPYC)."]}